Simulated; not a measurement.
{"material": "amorphous As₃₃Si₁₇Se₂₆.₅Te₂₃.₅", "family": "chalcogenide glasses", "design": {"Ge": 0, "As": 33, "Sb": 0, "Si": 17, "Ga": 0, "chalcogens": {"Se": 53, "Te": 47}}, "nominal_atomic_percent": {"As": 33, "Si": 17, "Se": 26.5, "Te": 23.5}, "method": "One small cell of this glass, which a learned potential quenched from the melt. r²SCAN-D3 in the DFT code relaxed the atoms without spin, in a cell whose volume the potential had set, and HSE06 was run on the result. A gap lies between a cell's highest filled and lowest empty levels at Γ. The gap without tail states leaves about four orbitals per hundred atoms out of each band. The formation energy is from the elements' crystals, with no correction. The quench is many orders of magnitude faster than any real melt's, and the glass has no hydrogen or pores, so a deposited film may be denser or lighter. This composition may crystallise or unmix when it is really melted. In tests r²SCAN-D3 lowered the potential's resting cells by 20 to 75 meV/atom, so the potential's structures are approximate.", "check_against_measurements": "None of these values has been checked against measurements.", "atoms_in_the_cell": {"As": 26, "Se": 21, "Si": 14, "Te": 19}, "shows_crystalline_order": false, "formation_energy_ev_per_atom": -0.046, "r2scan_gap_ev": 0.418, "r2scan_gap_without_tail_states_ev": 1.492, "hse06_gap_ev": 0.657, "hse06_gap_without_tail_states_ev": 1.939, "relaxation": {"converged": true, "steps": 24, "energy_change_ev": -1.834, "largest_force_left_ev_per_angstrom": 0.04}, "structure_from_the_learned_potential": {"cubic_cell_side_angstrom": 13.696, "positions_angstrom": {"As": [[13.447, 9.597, 12.229], [5.689, 12.466, 10.795], [6.926, 2.091, 6.732], [7.571, 3.418, 2.587], [10.043, 12.101, 9.307], [7.015, 11.367, 12.66], [6.674, 4.613, 12.646], [11.192, 5.255, 9.671], [11.791, 5.089, 5.064], [12.055, 10.87, 5.666], [9.8, 13.207, 7.084], [0.74, 11.648, 13.346], [12.31, 9.719, 7.849], [9.597, 10.991, 5.969], [0.262, 8.075, 0.525], [6.174, 8.051, 11.91], [11.077, 9.759, 13.126], [7.895, 9.66, 11.094], [0.261, 1.815, 4.277], [12.194, 13.222, 6.447], [10.447, 3.309, 6.14], [1.275, 1.845, 8.361], [6.633, 7.934, 2.701], [4.486, 2.123, 7.332], [4.122, 7.985, 8.972], [9.872, 9.907, 8.177]], "Se": [[3.677, 8.641, 4.787], [11.462, 10.61, 1.703], [2.215, 1.028, 12.203], [12.64, 13.291, 13.259], [4.83, 1.598, 3.767], [7.428, 3.874, 8.318], [7.878, 6.685, 12.948], [4.392, 13.423, 7.471], [5.742, 0.895, 0.092], [1.071, 10.637, 3.455], [1.508, 4.498, 11.422], [9.946, 6.571, 8.089], [6.264, 11.18, 5.204], [12.942, 6.976, 9.806], [6.96, 7.982, 6.607], [5.941, 6.718, 9.91], [5.354, 5.153, 5.123], [8.987, 12.784, 12.971], [8.029, 13.48, 2.984], [2.601, 7.97, 10.88], [13.581, 4.722, 6.692]], "Si": [[6.638, 11.664, 3.012], [13.685, 10.274, 1.488], [8.886, 4.902, 6.951], [13.016, 3.841, 3.439], [0.386, 1.345, 13.592], [3.142, 9.812, 2.86], [5.948, 8.944, 4.794], [2.213, 2.533, 10.467], [6.32, 3.163, 4.642], [6.527, 1.316, 2.218], [11.963, 3.719, 7.975], [7.458, 6.031, 5.488], [7.721, 0.953, 12.594], [1.412, 6.25, 9.947]], "Te": [[6.501, 10.655, 9.104], [12.639, 11.709, 9.509], [1.054, 5.359, 2.695], [11.202, 3.228, 1.772], [1.628, 1.181, 2.087], [11.262, 7.246, 0.064], [4.64, 2.837, 9.885], [2.731, 6.019, 7.831], [4.358, 11.909, 1.993], [8.874, 3.161, 12.819], [5.578, 4.603, 1.342], [11.79, 0.404, 4.005], [2.105, 13.051, 8.565], [3.068, 8.309, 0.871], [7.369, 0.648, 10.104], [12.574, 1.723, 9.377], [8.801, 6.637, 3.466], [12.859, 3.53, 13.283], [8.036, 9.931, 1.84]]}}, "structure_relaxed_by_dft": {"cubic_cell_side_angstrom": 13.696, "positions_angstrom": {"As": [[13.288, 9.673, 12.208], [5.681, 11.679, 11.11], [6.83, 1.458, 6.737], [7.596, 3.104, 2.774], [9.993, 11.985, 9.097], [7.56, 11.161, 12.733], [6.258, 4.608, 12.918], [11.287, 5.254, 9.822], [12.006, 5.368, 5.237], [12.463, 11.266, 5.568], [10.087, 13.438, 7.032], [1.051, 11.443, 13.185], [12.641, 9.988, 7.72], [9.992, 11.319, 5.676], [0.114, 8.093, 0.621], [6.264, 8.2, 11.856], [11.133, 10.067, 13.444], [8.319, 9.477, 10.986], [0.466, 2.344, 3.999], [12.505, 13.569, 6.428], [10.405, 3.611, 6.105], [1.091, 1.701, 8.364], [7.017, 7.842, 2.79], [4.305, 1.79, 7.215], [3.941, 8.306, 8.949], [10.118, 9.882, 7.749]], "Se": [[3.788, 8.275, 4.459], [11.836, 11.114, 1.862], [2.455, 1.86, 12.165], [13.111, 13.298, 12.983], [4.823, 1.1, 3.97], [7.839, 2.864, 8.438], [7.696, 6.58, 12.913], [4.174, 13.16, 7.789], [5.624, 0.626, 0.385], [1.458, 10.66, 3.414], [1.101, 4.887, 10.891], [9.208, 6.157, 9.003], [6.359, 10.955, 5.293], [12.549, 7.214, 9.103], [6.513, 7.735, 6.786], [5.477, 6.778, 10.088], [5.2, 4.662, 5.384], [9.065, 13.055, 12.645], [8.218, 13.293, 3.043], [2.027, 8.52, 10.454], [0.003, 4.406, 6.768]], "Si": [[7.08, 11.311, 3.149], [0.244, 10.347, 1.518], [8.687, 4.686, 7.333], [12.969, 4.325, 3.247], [0.529, 1.554, 13.428], [3.315, 9.555, 2.627], [5.999, 8.746, 4.795], [2.124, 2.935, 10.161], [6.264, 2.725, 4.768], [6.538, 1.021, 2.429], [11.864, 3.76, 7.98], [7.168, 5.743, 5.889], [7.353, 0.87, 12.594], [1.061, 6.691, 9.444]], "Te": [[6.989, 10.637, 9.043], [12.646, 11.705, 9.73], [0.935, 5.951, 2.264], [11.078, 3.642, 1.713], [1.844, 1.645, 1.885], [11.075, 7.582, 0.494], [4.445, 3.43, 9.291], [2.576, 6.584, 7.477], [5.071, 11.07, 1.6], [8.434, 3.141, 12.646], [5.549, 4.398, 1.743], [11.981, 0.924, 4.05], [1.854, 12.944, 9.018], [2.9, 8.454, 0.424], [5.973, 0.474, 10.549], [12.384, 1.723, 9.404], [8.718, 6.245, 3.998], [12.537, 3.41, 13.062], [8.87, 9.657, 2.523]]}}, "run_times": ["a learned potential's quench at 0.5 K/ps in LAMMPS, 4 melts to a run, 4 runs (400 atoms): 5,284 to 5,389 s each on 4 vCPUs (AMD EPYC).", "a learned potential's quench of 6 small cells in LAMMPS (80 atoms): 158 s on 4 vCPUs (Intel Xeon).", "r²SCAN-D3 relaxation, 6 runs (78 to 80 atoms): 157 to 412 s each on 16 vCPUs (AMD EPYC, Intel Xeon).", "r²SCAN-D3 single point, 6 runs (78 to 80 atoms): 11 to 41 s each on 16 vCPUs (AMD EPYC, Intel Xeon).", "HSE06 single point, 6 runs (78 to 80 atoms): 27 to 43 s each on 16 vCPUs (AMD EPYC, Intel Xeon)."]}